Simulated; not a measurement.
{"formula": "Sr3Ga2S6", "space_group": "C2/c", "property": "elastic stiffness", "method": {"name": "r²SCAN, from the stresses under strains of about 1% with the atoms relaxed, at 0 K", "program": "dft", "known_error": "In our tests of r²SCAN on semiconductors and insulators without moments, the bulk modulus was typically 6% from the measured one (167 crystals), and the shear modulus 4%, mostly too high (57)."}, "notes": ["The constants are the independent ones, in Voigt's notation, with x along a and y in the plane of a and b.", "The first three moduli are a polycrystal's, as Hill's means of Reuss's and Voigt's bounds, and they give the sound speeds and the Debye temperature. The hydrostatic bulk modulus is a single crystal's, in the limit of zero pressure. The minimum conductivity is Cahill's estimate of what vibrations alone would carry in the same solid fully disordered, at high temperature, and isn't the crystal's.", "An elastically stable crystal can still have unstable vibrations.", "The remaining notes are on the crystal's structure and ground state.", "The gap in r²SCAN is typically 20 to 30% too narrow, by our tests."], "values": {"bulk_modulus_GPa": 39.6, "shear_modulus_GPa": 21.3, "young_modulus_GPa": 54.1, "poisson_ratio": 0.27, "elastically_stable": true, "elastic_constants_GPa": {"C11": 93.2, "C12": 15.2, "C13": 25.3, "C22": 70.0, "C23": 27.9, "C33": 59.5, "C44": 19.7, "C55": 26.3, "C66": 15.2, "C15": -0.3, "C25": -2.3, "C35": -2.7, "C46": -4.1}, "density_g_per_cm3": 3.63, "hydrostatic_bulk_modulus_GPa": 39.3, "bulk_modulus_bounds_GPa": [39.3, 39.9], "shear_modulus_bounds_GPa": [20.0, 22.5], "universal_anisotropy_index": 0.65, "bulk_over_shear_modulus": 1.86, "young_moduli_along_x_y_z_GPa": [82.2, 56.7, 44.1], "linear_compressibilities_along_x_y_z_per_TPa": [6.59, 8.98, 9.88], "longitudinal_sound_speed_km_per_s": 4.33, "transverse_sound_speed_km_per_s": 2.42, "mean_sound_speed_km_per_s": 2.7, "debye_temperature_K": 275, "minimum_lattice_thermal_conductivity_W_per_m_K": 0.6}, "structure": {"cell": {"a": 8.843, "b": 13.969, "c": 8.815, "beta": 90.31}, "sites": [["Sr", "4e", 0, 0.032, 0.25], ["Sr", "8f", 0.0962, 0.3643, 0.0042], ["Ga", "8f", 0.1819, 0.1615, 0.569], ["S", "8f", 0.0665, 0.139, 0.9672], ["S", "8f", 0.1768, 0.4529, 0.3257], ["S", "8f", 0.2093, 0.3118, 0.6691]], "relaxed_in": "r²SCAN", "starting_structure": "a guess, made by putting other elements into another crystal's structure, and relaxing or resizing it with learned potentials"}, "ground_state": {"method": "r²SCAN", "program": "dft", "energy_above_hull_meV_per_atom": 52, "magnetic_order": "none"}, "run_times": {"this_property": ["r²SCAN relaxation in a fixed cell for the elastic constants, 9 runs (22 atoms, 45 k-points): from 14 s to 71 s (both of those: 5 steps) on 16 vCPUs, summing to 5.1 min."]}}